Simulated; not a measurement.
{"material": "Pbam Pb₃O₄(100) on P31c Ge₃N₄(10-10)", "family": "junctions of semiconductors and insulators", "design": {"substrate": "Ge3N4", "film": "Pb3O4", "fit": 1}, "method": "One abrupt interface between two stoichiometric slabs in vacuum, at 0 K, with the film strained to the substrate. Indices are on the axes of each space group's standard setting. Each crystal was relaxed beforehand in r²SCAN+rVV10 in VASP. The learned potential PET-MAD ranked its faces and endings, and with D3 chose the arrangement, and but for magnetic metals and some other magnets set the film's thinning and inner displacements and each slab's far face, which DFT holds as they are. r²SCAN+rVV10 in our DFT code (PAW, 480 eV, dipole correction) relaxed up to 6 Å on each side of the interface, and the same atoms of each slab alone, for up to three pairs of endings. The values are those of the pair with the highest work of separation less the cost of its two cuts, which is the potential's less what the bare slabs gain in DFT. Band edges are those of the unstrained bulk crystals in HSE06, plus any spin–orbit shift from r²SCAN in VASP, lined up by the atoms' potentials in each slab's middle, and followed to the interface along any field there.", "check_against_measurements": {"summary": "The valence offsets were compared with published measurements on 103 pairs, whatever face was measured, and the conduction offsets on 40, many of them derived from measured gaps. They were 0.91 and 0.93 eV off (root mean square). Half of the valence offsets were within 0.38 eV, but 19 missed by over 1 eV, and the worst by 3.9 eV. Sorted afterwards, those with a face that is said to be made neutral by a partly filled plane, or with a warning of a field, did no better than predicting no change, and those with a gap of over 6 eV were about 1.2 eV off. The work and the dipole are unchecked. About a fifth of the library was added after this comparison: most of its magnets, ordered alloys and semimetals, every crystal of over 24 atoms, and those with Pr, Nd or a noble gas.", "properties": {"valence offset": {"bar": "missed, with a mean error in a change of 0.92 eV, against a bar of 0.35 and 1.76 for predicting no change", "least_change_taken_as_resolved": "0.95 eV"}, "conduction offset": {"bar": "missed, with a mean error in a change of 0.70 eV, against a bar of 0.35 and 1.42 for predicting no change", "least_change_taken_as_resolved": "0.95 eV"}}}, "warnings": ["Only those faces of Ge₃N₄ that have small cells were tried, so it may have one of lower energy.", "Nothing tests how far the two crystals would react in time, or whether this interface could be grown. Other faces, endings or oxygen contents can give very different values."], "caution": "Some of these results are doubtful; see the notes after them.", "substrate": {"formula": "Ge3N4", "space_group": "P31c", "lattice_lengths_A": [8.207, 8.207, 5.936], "face": "(10-10)", "cells_in_the_ending": 1, "outer_planes_before_relaxing": "Ge, GeN at 0.7 Å, N₄ at 1.3 Å, Ge at 1.8 Å (the cut goes through a plane of Ge₂, and leaves it partly filled, with Ge)", "on_the_relaxed_bare_face": "each element's outermost atom lies at a depth of 0.0 Å for Ge and 0.1 Å for N", "hse06_gap_eV": 3.82, "r2scan_rvv10_gap_without_spin_orbit_coupling_eV": 2.77, "spin_orbit_coupling_included": true, "bare_ionisation_energy_eV": 6.61, "bare_electron_affinity_eV": 2.78}, "film": {"formula": "Pb3O4", "space_group": "Pbam", "lattice_lengths_A": [6.808, 9.883, 3.439], "face": "(100)", "cells_in_the_ending": 1, "outer_planes_before_relaxing": "O₂, Pb₃ at 1.1 Å, O₂ at 2.2 Å", "on_the_relaxed_bare_face": "each element's outermost atom lies at a depth of 0.0 Å for Pb and 1.2 Å for O", "note": "The lattice lengths are the unstrained crystal's, and the bare levels the strained film's.", "hse06_gap_eV": 1.74, "r2scan_rvv10_gap_without_spin_orbit_coupling_eV": 1.23, "spin_orbit_coupling_included": true, "bare_ionisation_energy_eV": 5.61, "bare_electron_affinity_eV": 3.87}, "fit": "3 cells of Pb₃O₄(100) on 2 of Ge₃N₄(10-10), with [001] along [1-213], in 97.4 Å² and 315 atoms; the film is strained by −1.1% and −3.4% in the plane and +1.4% along its normal", "values": {"valence_offset_eV": -0.42, "conduction_offset_eV": -2.51, "work_of_separation_J_per_m2": 1.77, "shortest_distance_across_A": 1.41, "interface_dipole_eV": -1.42, "alignment": "staggered (type II), with the lower conduction edge in Pb₃O₄ and the higher valence edge in Ge₃N₄"}, "standard_errors": {}, "definitions": {"valence_offset_eV": "The film's valence edge less the substrate's.", "conduction_offset_eV": "The film's conduction edge less the substrate's.", "work_of_separation_J_per_m2": "The energy to part the interface into two relaxed slabs, with the film still strained.", "shortest_distance_across_A": "The shortest distance between an atom of the substrate and one of the film.", "interface_dipole_eV": "How far joining raises the film's levels against the substrate's, from where a common vacuum level puts them."}, "search": ["the learned potential PET-MAD, with D3's dispersion, relaxed 32 placings, and has a work of separation of 1.87 J/m² for this one", "Ge₃N₄ ends, before relaxing and in one cell of its face, in Ge, GeN at 0.7 Å, N₄ at 1.3 Å, Ge at 1.8 Å (the cut goes through a plane of Ge₂, and leaves it partly filled, with Ge)", "Pb₃O₄ ends, before relaxing and in one cell of its face, in O₂, Pb₃ at 1.1 Å, O₂ at 2.2 Å"], "other_endings": [], "bonding": "shortest distance across 1.41 Å (O–N, the film's atom first); contacts within 1.17 times their covalent radii and 0.7 Å of both atoms' shortest: O–N 1.0 per nm² at 1.41 Å, O–Ge 4.1 per nm² at 1.75–2.00 Å, Pb–N 2.1 per nm² at 2.17–2.25 Å", "structure": {"cell_A": [[5.936, 8.207, 0.0], [-5.936, 8.207, 0.0], [0.0, 0.0, 60.48]], "symbols": "Ge Ge N N N N N Ge Ge Ge Ge N N N N N N Ge Ge Ge Ge N N N N N Ge Ge Ge Ge N N N N N Ge Ge Ge Ge N N N N N N Ge Ge Ge Ge N N N N N Ge Ge Ge Ge N N N N N Ge Ge Ge Ge N N N N N N Ge Ge Ge Ge N N N N N Ge Ge Ge Ge N N N N N Ge Ge Ge Ge N N N N N N Ge Ge Ge Ge N N N N N Ge Ge Ge Ge N N N N N Ge Ge Ge Ge N N N N N N Ge Ge Ge Ge N N N N N Ge Ge Ge Ge N N N N N Ge Ge Ge Ge N N N N N N Ge Ge Ge Ge N N N N N Ge Ge O O Pb Pb Pb O O O O Pb Pb Pb O O O O Pb Pb Pb O O O O Pb Pb Pb O O O O Pb Pb Pb O O O O Pb Pb Pb O O O O Pb Pb Pb O O O O Pb Pb Pb O O O O Pb Pb Pb O O O O Pb Pb Pb O O O O Pb Pb Pb O O O O Pb Pb Pb O O O O Pb Pb Pb O O O O Pb Pb Pb O O O O Pb Pb Pb O O O O Pb Pb Pb O O O O Pb Pb Pb O O O O Pb Pb Pb O O O O Pb Pb Pb O O O O Pb Pb Pb O O O O Pb Pb Pb O O", "substrate_atoms": 168, "positions_from_the_learned_potential_A": [[-0.08, 9.01, 7.82], [-3.19, 10.67, 8.52], [-4.22, 9.27, 7.97], [-1.42, 9.94, 8.45], [2.25, 4.08, 8.18], [0.11, 7.28, 8.4], [3.15, 6.63, 8.8], [1.81, 7.74, 9.06], [4.75, 6.83, 9.63], [-1.25, 9.91, 10.37], [2.81, 4.95, 9.64], [-1.34, 13.37, 10.35], [-2.87, 10.74, 10.47], [1.7, 8.21, 10.84], [4.73, 8.18, 10.87], [0.21, 2.6, 10.87], [1.56, 5.28, 11.02], [-0.03, 12.58, 11.35], [-4.21, 9.93, 11.42], [1.75, 6.82, 12.0], [4.73, 7.85, 12.65], [0.26, 6.89, 13.06], [3.23, 6.92, 13.08], [-0.37, 12.31, 13.18], [-4.32, 9.98, 13.25], [-1.35, 9.43, 13.57], [-0.0, 10.64, 13.86], [-0.0, 13.73, 14.28], [-2.97, 9.63, 14.44], [2.97, 6.54, 14.87], [1.62, 5.33, 15.16], [-1.35, 14.09, 15.47], [2.6, 8.21, 15.55], [0.26, 2.81, 15.64], [-2.71, 10.99, 15.66], [1.76, 3.77, 16.12], [-1.21, 10.92, 16.72], [-1.21, 14.04, 17.31], [-2.97, 8.45, 17.33], [-1.35, 9.31, 17.6], [3.23, 6.72, 17.9], [1.77, 4.1, 17.92], [-1.2, 12.31, 17.92], [0.26, 6.72, 17.93], [-4.32, 9.31, 18.23], [-0.0, 8.45, 18.5], [1.76, 5.83, 18.53], [1.76, 2.71, 19.11], [-1.21, 11.97, 19.72], [0.26, 2.78, 20.17], [-2.71, 11.02, 20.19], [-0.37, 8.21, 20.29], [1.62, 5.88, 20.36], [-1.35, 13.54, 20.68], [-0.0, 14.75, 20.97], [-0.0, 9.63, 21.39], [2.97, 5.53, 21.55], [-2.97, 10.64, 21.97], [-4.32, 9.43, 22.26], [-1.35, 9.98, 22.58], [2.6, 4.1, 22.65], [0.26, 6.92, 22.75], [3.23, 6.89, 22.77], [1.76, 7.86, 23.22], [4.72, 6.84, 23.82], [-1.23, 9.94, 24.45], [2.98, 4.36, 24.46], [-1.38, 13.49, 24.81], [-2.74, 10.82, 25.0], [-4.2, 8.21, 24.98], [-1.25, 8.19, 24.99], [0.25, 2.67, 24.94], [1.64, 5.19, 25.39], [-0.1, 13.15, 26.13], [-4.24, 9.94, 25.54], [1.72, 6.8, 26.26], [4.73, 7.77, 26.72], [0.19, 6.74, 27.2], [3.09, 7.23, 27.4], [-0.65, 12.19, 27.7], [-4.4, 9.88, 27.35], [-1.32, 9.21, 27.87], [-0.16, 10.47, 27.37], [-3.13, 9.04, 28.35], [-0.08, 0.8, 7.82], [2.75, 10.67, 8.52], [1.71, 9.27, 7.97], [4.51, 9.94, 8.45], [2.25, 12.29, 8.18], [0.11, 15.49, 8.4], [-2.79, 6.63, 8.8], [-4.12, 7.74, 9.06], [-1.19, 6.83, 9.63], [4.68, 9.91, 10.37], [-3.12, 4.95, 9.64], [-1.34, 5.16, 10.35], [3.07, 10.74, 10.47], [-4.24, 8.21, 10.84], [-1.21, 8.18, 10.87], [0.21, 10.81, 10.87], [1.56, 13.49, 11.02], [-0.03, 4.37, 11.35], [1.73, 9.93, 11.42], [-4.18, 6.82, 12.0], [-1.2, 7.85, 12.65], [0.26, 15.09, 13.06], [-2.71, 6.92, 13.08], [-0.37, 4.1, 13.18], [1.62, 9.98, 13.25], [4.58, 9.43, 13.57], [-0.0, 2.44, 13.86], [-0.0, 5.53, 14.28], [2.97, 9.63, 14.44], [-2.97, 6.54, 14.87], [1.62, 13.54, 15.16], [-1.35, 5.88, 15.47], [-3.34, 8.21, 15.55], [0.26, 11.02, 15.64], [3.23, 10.99, 15.66], [1.76, 11.97, 16.12], [-1.21, 2.71, 16.72], [-1.21, 5.83, 17.31], [2.97, 8.45, 17.33], [4.58, 9.31, 17.6], [-2.71, 6.72, 17.9], [1.77, 12.31, 17.92], [-1.2, 4.1, 17.92], [0.26, 14.92, 17.93], [1.62, 9.31, 18.23], [-0.0, 0.25, 18.5], [-4.17, 5.83, 18.53], [1.76, 10.92, 19.11], [-1.21, 3.77, 19.72], [0.26, 10.99, 20.17], [3.23, 11.02, 20.19], [5.56, 8.21, 20.29], [1.62, 14.09, 20.36], [-1.35, 5.33, 20.68], [-0.0, 6.54, 20.97], [-0.0, 1.42, 21.39], [-2.97, 5.53, 21.55], [2.97, 10.64, 21.97], [1.62, 9.43, 22.26], [4.58, 9.98, 22.58], [2.6, 12.31, 22.65], [0.26, 15.12, 22.75], [-2.71, 6.89, 22.77], [-4.17, 7.86, 23.21], [-1.21, 6.8, 23.83], [-1.21, 1.76, 24.4], [-3.0, 4.36, 24.47], [-1.37, 5.22, 24.74], [3.18, 10.82, 24.95], [1.72, 8.18, 25.0], [4.7, 8.25, 24.95], [0.1, 10.78, 25.47], [1.66, 13.4, 25.49], [-0.01, 4.37, 25.68], [1.77, 9.9, 25.6], [-4.15, 6.88, 26.26], [-1.23, 7.72, 26.77], [0.13, 14.81, 27.02], [-2.86, 7.25, 27.47], [-0.47, 3.93, 27.38], [1.62, 9.93, 27.46], [4.62, 9.27, 27.77], [-0.04, 2.32, 28.02], [2.88, 8.88, 28.27], [-0.25, 0.79, 52.66], [1.12, 14.13, 52.57], [4.01, 10.21, 51.55], [-4.42, 9.81, 51.72], [0.95, 12.15, 51.52], [-0.02, 2.71, 50.54], [-0.71, 13.4, 50.5], [3.26, 10.69, 49.27], [1.99, 13.65, 49.18], [5.04, 9.41, 48.18], [-2.41, 4.36, 48.14], [0.04, 12.98, 48.13], [-0.87, 3.27, 47.12], [1.82, 11.7, 47.03], [-0.16, 0.75, 45.83], [1.11, 14.21, 45.73], [4.01, 10.22, 44.75], [-4.38, 9.83, 44.7], [1.07, 12.16, 44.65], [0.01, 2.7, 43.67], [-0.7, 13.42, 43.58], [3.26, 10.69, 42.37], [1.99, 13.64, 42.28], [5.03, 9.43, 41.3], [-2.41, 4.35, 41.25], [0.05, 12.96, 41.2], [-0.87, 3.27, 40.21], [1.82, 11.7, 40.12], [-0.16, 0.75, 38.92], [1.11, 14.21, 38.83], [4.01, 10.22, 37.85], [-4.38, 9.83, 37.8], [1.07, 12.16, 37.75], [0.01, 2.7, 36.76], [-0.7, 13.42, 36.67], [3.26, 10.69, 35.47], [1.99, 13.64, 35.38], [5.02, 9.39, 34.5], [-2.39, 4.35, 34.38], [0.04, 12.97, 34.32], [-0.87, 3.2, 33.35], [1.83, 11.71, 33.16], [-0.24, 0.7, 31.9], [1.01, 14.16, 31.48], [4.12, 10.43, 31.27], [-4.4, 9.85, 31.17], [1.12, 12.07, 30.81], [0.04, 2.59, 29.79], [-0.64, 12.73, 28.99], [3.7, 6.26, 52.66], [-0.86, 11.4, 52.57], [2.03, 7.48, 51.55], [-0.46, 15.28, 51.72], [-1.03, 9.42, 51.52], [3.94, 8.18, 50.54], [-2.69, 10.66, 50.5], [1.28, 7.96, 49.27], [0.01, 10.91, 49.18], [3.06, 6.68, 48.18], [1.55, 9.83, 48.14], [-1.94, 10.25, 48.13], [3.09, 8.75, 47.12], [-0.16, 8.96, 47.03], [3.8, 6.22, 45.83], [-0.87, 11.48, 45.73], [2.03, 7.49, 44.75], [-0.43, 15.3, 44.7], [-0.9, 9.43, 44.65], [3.97, 8.17, 43.67], [-2.68, 10.69, 43.58], [1.28, 7.95, 42.37], [0.01, 10.91, 42.28], [3.05, 6.69, 41.3], [1.55, 9.83, 41.25], [-1.93, 10.22, 41.2], [3.09, 8.75, 40.21], [-0.16, 8.96, 40.12], [3.8, 6.22, 38.92], [-0.87, 11.48, 38.83], [2.03, 7.49, 37.85], [-0.43, 15.3, 37.8], [-0.9, 9.43, 37.75], [3.97, 8.17, 36.76], [-2.68, 10.69, 36.67], [1.28, 7.95, 35.47], [0.01, 10.91, 35.38], [3.03, 6.71, 34.49], [1.55, 9.84, 34.34], [-1.97, 10.25, 34.37], [3.1, 8.76, 33.32], [-0.15, 8.96, 33.23], [3.77, 6.1, 31.61], [-0.86, 11.49, 31.65], [1.78, 7.02, 31.16], [-0.52, 15.34, 30.23], [-0.89, 9.31, 31.03], [2.79, 8.84, 30.01], [-2.79, 10.4, 29.74], [1.73, 3.53, 52.66], [-2.84, 8.66, 52.57], [0.05, 4.74, 51.55], [-2.44, 12.54, 51.72], [-3.01, 6.68, 51.52], [1.96, 5.44, 50.54], [-4.66, 7.93, 50.5], [-0.69, 5.22, 49.27], [-1.96, 8.18, 49.18], [1.08, 3.94, 48.18], [-0.43, 7.09, 48.14], [-3.92, 7.51, 48.13], [1.11, 6.01, 47.12], [-2.14, 6.23, 47.03], [1.82, 3.49, 45.83], [-2.84, 8.74, 45.73], [0.05, 4.75, 44.75], [-2.41, 12.56, 44.7], [-2.88, 6.69, 44.65], [1.99, 5.43, 43.67], [-4.65, 7.95, 43.58], [-0.7, 5.22, 42.37], [-1.97, 8.17, 42.28], [1.07, 3.96, 41.3], [-0.43, 7.09, 41.25], [-3.91, 7.49, 41.2], [1.11, 6.01, 40.21], [-2.14, 6.23, 40.12], [1.82, 3.49, 38.92], [-2.84, 8.74, 38.83], [0.05, 4.75, 37.85], [-2.41, 12.56, 37.8], [-2.88, 6.69, 37.75], [1.99, 5.43, 36.76], [-4.65, 7.95, 36.67], [-0.7, 5.22, 35.47], [-1.97, 8.17, 35.38], [1.11, 3.92, 34.24], [-0.44, 7.07, 34.38], [-3.93, 7.51, 34.37], [1.15, 6.02, 33.39], [-2.15, 6.18, 33.24], [2.08, 3.44, 32.07], [-2.83, 8.68, 32.15], [-0.25, 5.4, 28.98], [-2.48, 12.45, 30.5], [-2.85, 6.63, 31.01], [1.92, 5.34, 29.61], [-4.09, 8.24, 29.7]], "relaxed_positions_A": [[-0.08, 9.01, 7.82], [-3.19, 10.67, 8.52], [-4.22, 9.27, 7.97], [-1.42, 9.94, 8.45], [2.25, 4.08, 8.18], [0.11, 7.28, 8.4], [3.15, 6.63, 8.8], [1.81, 7.74, 9.06], [4.75, 6.83, 9.63], [-1.25, 9.91, 10.37], [2.81, 4.95, 9.64], [-1.34, 13.37, 10.35], [-2.87, 10.74, 10.47], [1.7, 8.21, 10.84], [4.73, 8.18, 10.87], [0.21, 2.6, 10.87], [1.56, 5.28, 11.02], [-0.03, 12.58, 11.35], [-4.21, 9.93, 11.42], [1.75, 6.82, 12.0], [4.73, 7.85, 12.65], [0.26, 6.89, 13.06], [3.23, 6.92, 13.08], [-0.37, 12.31, 13.18], [-4.32, 9.98, 13.25], [-1.35, 9.43, 13.57], [-0.0, 10.64, 13.86], [-0.0, 13.73, 14.28], [-2.97, 9.63, 14.44], [2.97, 6.54, 14.87], [1.62, 5.33, 15.16], [-1.35, 14.09, 15.47], [2.6, 8.21, 15.55], [0.26, 2.81, 15.64], [-2.71, 10.99, 15.66], [1.76, 3.77, 16.12], [-1.21, 10.92, 16.72], [-1.21, 14.04, 17.31], [-2.97, 8.45, 17.33], [-1.35, 9.31, 17.6], [3.23, 6.72, 17.9], [1.77, 4.1, 17.92], [-1.2, 12.31, 17.92], [0.26, 6.72, 17.93], [-4.32, 9.31, 18.23], [-0.0, 8.45, 18.5], [1.76, 5.83, 18.53], [1.76, 2.71, 19.11], [-1.21, 11.97, 19.72], [0.26, 2.78, 20.17], [-2.71, 11.02, 20.19], [-0.37, 8.21, 20.29], [1.62, 5.88, 20.36], [-1.35, 13.54, 20.68], [-0.0, 14.75, 20.97], [-0.0, 9.63, 21.39], [2.97, 5.53, 21.55], [-2.97, 10.64, 21.97], [-4.32, 9.43, 22.26], [-1.35, 9.98, 22.58], [2.6, 4.1, 22.65], [0.26, 6.92, 22.75], [3.23, 6.89, 22.77], [1.76, 7.86, 23.22], [4.72, 6.84, 23.82], [-1.24, 9.95, 24.44], [2.97, 4.36, 24.46], [-1.4, 13.5, 24.83], [-2.74, 10.83, 25.01], [-4.18, 8.21, 24.98], [-1.23, 8.2, 24.99], [0.24, 2.68, 24.95], [1.63, 5.19, 25.41], [-0.11, 13.15, 26.12], [-4.24, 9.94, 25.53], [1.73, 6.8, 26.27], [4.74, 7.77, 26.73], [0.2, 6.76, 27.22], [3.09, 7.24, 27.41], [-0.65, 12.19, 27.69], [-4.4, 9.88, 27.35], [-1.32, 9.21, 27.88], [-0.17, 10.47, 27.37], [-3.15, 9.02, 28.34], [-0.08, 0.8, 7.82], [2.75, 10.67, 8.52], [1.71, 9.27, 7.97], [4.51, 9.94, 8.45], [2.25, 12.29, 8.18], [0.11, 15.49, 8.4], [-2.79, 6.63, 8.8], [-4.12, 7.74, 9.06], [-1.19, 6.83, 9.63], [4.68, 9.91, 10.37], [-3.12, 4.95, 9.64], [-1.34, 5.16, 10.35], [3.07, 10.74, 10.47], [-4.24, 8.21, 10.84], [-1.21, 8.18, 10.87], [0.21, 10.81, 10.87], [1.56, 13.49, 11.02], [-0.03, 4.37, 11.35], [1.73, 9.93, 11.42], [-4.18, 6.82, 12.0], [-1.2, 7.85, 12.65], [0.26, 15.09, 13.06], [-2.71, 6.92, 13.08], [-0.37, 4.1, 13.18], [1.62, 9.98, 13.25], [4.58, 9.43, 13.57], [-0.0, 2.44, 13.86], [-0.0, 5.53, 14.28], [2.97, 9.63, 14.44], [-2.97, 6.54, 14.87], [1.62, 13.54, 15.16], [-1.35, 5.88, 15.47], [-3.34, 8.21, 15.55], [0.26, 11.02, 15.64], [3.23, 10.99, 15.66], [1.76, 11.97, 16.12], [-1.21, 2.71, 16.72], [-1.21, 5.83, 17.31], [2.97, 8.45, 17.33], [4.58, 9.31, 17.6], [-2.71, 6.72, 17.9], [1.77, 12.31, 17.92], [-1.2, 4.1, 17.92], [0.26, 14.92, 17.93], [1.62, 9.31, 18.23], [-0.0, 0.25, 18.5], [-4.17, 5.83, 18.53], [1.76, 10.92, 19.11], [-1.21, 3.77, 19.72], [0.26, 10.99, 20.17], [3.23, 11.02, 20.19], [5.56, 8.21, 20.29], [1.62, 14.09, 20.36], [-1.35, 5.33, 20.68], [-0.0, 6.54, 20.97], [-0.0, 1.42, 21.39], [-2.97, 5.53, 21.55], [2.97, 10.64, 21.97], [1.62, 9.43, 22.26], [4.58, 9.98, 22.58], [2.6, 12.31, 22.65], [0.26, 15.12, 22.75], [-2.71, 6.89, 22.77], [-4.17, 7.86, 23.21], [-1.21, 6.81, 23.83], [-1.22, 1.76, 24.4], [-3.01, 4.37, 24.46], [-1.39, 5.23, 24.76], [3.19, 10.82, 24.96], [1.74, 8.19, 25.01], [4.72, 8.25, 24.97], [0.09, 10.78, 25.49], [1.66, 13.4, 25.5], [-0.02, 4.38, 25.68], [1.78, 9.91, 25.59], [-4.15, 6.88, 26.26], [-1.22, 7.72, 26.77], [0.14, 14.81, 27.04], [-2.85, 7.25, 27.48], [-0.47, 3.95, 27.39], [1.63, 9.95, 27.46], [4.63, 9.26, 27.81], [-0.04, 2.33, 28.01], [2.87, 8.9, 28.27], [-0.24, 0.76, 52.63], [1.13, 14.11, 52.54], [4.02, 10.19, 51.52], [-4.4, 9.78, 51.69], [0.96, 12.13, 51.49], [-0.01, 2.68, 50.51], [-0.7, 13.37, 50.47], [3.28, 10.67, 49.24], [2.0, 13.62, 49.15], [5.05, 9.39, 48.15], [-2.4, 4.33, 48.11], [0.05, 12.96, 48.1], [-0.85, 3.25, 47.09], [1.83, 11.67, 47.0], [-0.14, 0.73, 45.8], [1.12, 14.19, 45.7], [4.02, 10.2, 44.72], [-4.37, 9.8, 44.67], [1.09, 12.14, 44.62], [0.02, 2.67, 43.64], [-0.68, 13.4, 43.55], [3.27, 10.66, 42.34], [2.0, 13.62, 42.25], [5.04, 9.4, 41.27], [-2.4, 4.33, 41.22], [0.06, 12.93, 41.17], [-0.85, 3.25, 40.19], [1.83, 11.67, 40.09], [-0.14, 0.73, 38.9], [1.12, 14.19, 38.8], [4.02, 10.2, 37.82], [-4.37, 9.8, 37.77], [1.09, 12.14, 37.72], [0.02, 2.67, 36.73], [-0.68, 13.4, 36.64], [3.27, 10.66, 35.44], [2.0, 13.62, 35.35], [5.02, 9.36, 34.4], [-2.38, 4.32, 34.35], [0.1, 12.92, 34.18], [-0.86, 3.19, 33.33], [1.85, 11.67, 33.15], [-0.28, 0.73, 31.88], [0.97, 14.11, 31.46], [4.12, 10.48, 31.19], [-4.42, 9.84, 31.15], [1.07, 12.07, 30.64], [0.06, 2.6, 29.79], [-0.65, 12.71, 29.0], [3.72, 6.24, 52.63], [-0.85, 11.37, 52.54], [2.05, 7.45, 51.52], [-0.45, 15.25, 51.69], [-1.02, 9.39, 51.49], [3.95, 8.15, 50.51], [-2.67, 10.64, 50.47], [1.3, 7.93, 49.24], [0.03, 10.89, 49.15], [3.07, 6.65, 48.15], [1.56, 9.8, 48.11], [-1.93, 10.22, 48.1], [3.1, 8.72, 47.09], [-0.15, 8.94, 47.0], [3.81, 6.2, 45.8], [-0.85, 11.45, 45.7], [2.04, 7.46, 44.72], [-0.42, 15.27, 44.67], [-0.89, 9.4, 44.62], [3.98, 8.14, 43.64], [-2.66, 10.66, 43.55], [1.29, 7.93, 42.34], [0.02, 10.88, 42.25], [3.06, 6.67, 41.27], [1.56, 9.8, 41.22], [-1.92, 10.2, 41.17], [3.1, 8.72, 40.19], [-0.15, 8.94, 40.09], [3.81, 6.2, 38.9], [-0.85, 11.45, 38.8], [2.04, 7.46, 37.82], [-0.42, 15.27, 37.77], [-0.89, 9.4, 37.72], [3.98, 8.14, 36.73], [-2.66, 10.66, 36.64], [1.29, 7.93, 35.44], [0.02, 10.88, 35.35], [3.06, 6.67, 34.39], [1.56, 9.81, 34.31], [-1.93, 10.22, 34.28], [3.09, 8.73, 33.29], [-0.15, 8.94, 33.22], [3.74, 6.12, 31.66], [-0.84, 11.47, 31.62], [1.76, 7.05, 31.13], [-0.56, 15.34, 30.2], [-0.92, 9.3, 30.95], [2.77, 8.87, 30.02], [-2.79, 10.39, 29.75], [1.74, 3.5, 52.63], [-2.83, 8.64, 52.54], [0.07, 4.72, 51.52], [-2.43, 12.52, 51.69], [-2.99, 6.66, 51.49], [1.97, 5.42, 50.51], [-4.65, 7.9, 50.47], [-0.68, 5.2, 49.24], [-1.95, 8.15, 49.15], [1.09, 3.92, 48.15], [-0.42, 7.07, 48.11], [-3.91, 7.49, 48.1], [1.12, 5.98, 47.09], [-2.12, 6.2, 47.0], [1.84, 3.46, 45.8], [-2.83, 8.72, 45.7], [0.07, 4.73, 44.72], [-2.39, 12.53, 44.67], [-2.87, 6.66, 44.62], [2.0, 5.41, 43.64], [-4.64, 7.93, 43.55], [-0.69, 5.19, 42.34], [-1.96, 8.14, 42.25], [1.09, 3.93, 41.27], [-0.42, 7.06, 41.22], [-3.9, 7.46, 41.17], [1.12, 5.98, 40.19], [-2.12, 6.2, 40.09], [1.84, 3.46, 38.9], [-2.83, 8.72, 38.8], [0.07, 4.73, 37.82], [-2.39, 12.53, 37.77], [-2.87, 6.66, 37.72], [2.0, 5.41, 36.73], [-4.64, 7.93, 36.64], [-0.69, 5.19, 35.44], [-1.96, 8.14, 35.35], [1.11, 3.89, 34.25], [-0.42, 7.05, 34.34], [-3.89, 7.47, 34.31], [1.14, 5.97, 33.37], [-2.15, 6.17, 33.23], [2.07, 3.42, 32.09], [-2.83, 8.67, 32.13], [-0.28, 5.42, 28.97], [-2.51, 12.46, 30.52], [-2.91, 6.61, 30.95], [1.91, 5.36, 29.61], [-4.12, 8.22, 29.69]], "largest_force_eV_per_A": 0.031}, "notes_on_the_results": {"warnings": ["Alone, the slab of Ge₃N₄ has states deep in its gap, as a face that isn't fully reconstructed does. Its bare levels, the dipole and the work may therefore be far from a real surface's, and so may the line-up where the crystals hardly bond.", "The joined cell has rearranged, moving an atom of Pb in Pb₃O₄ by 2.1 Å, and another search could end elsewhere.", "Alone, the slab of Pb₃O₄ has rearranged, moving an atom of Pb by 3.0 Å. Its bare levels are that slab's, and the work is measured against it."]}, "run_times": ["structure search with the learned potential PET-MAD and D3 (315 atoms): 1,139 s on 16 vCPUs (AMD EPYC).", "r²SCAN+rVV10 potentials and edges of a bulk crystal in our DFT code, 2 runs (14 to 28 atoms): 8 to 26 s each on 16 vCPUs (AMD EPYC).", "HSE06 band edges of a bulk crystal in our DFT code (28 atoms): 16 s on 60 vCPUs (AMD EPYC).", "HSE06 band edges of a bulk crystal in our DFT code (14 atoms): 11 s on 16 vCPUs (Intel Xeon).", "r²SCAN+rVV10 relaxation of a slab in our DFT code, 3 runs (147 to 315 atoms): 213 to 1,745 s each on 16 vCPUs (AMD EPYC, Intel Xeon).", "r²SCAN+rVV10 single point of a slab in our DFT code, 3 runs (147 to 315 atoms): 77 to 443 s each on 16 vCPUs (AMD EPYC, Intel Xeon)."]}